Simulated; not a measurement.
{"series": "Adsorption of SiH3(NiPr2) on the Cl-ended (100) faces of Si and Ge", "what_changes": "the share of Ge", "about": "These values are gathered from the members' own records, and the series may have further members that aren't given here. A pair of members is compared in the methods that have both. The methods disagree on it if two put it in opposite orders, each by more than any stated margin, and it's otherwise too close to tell if one is within that margin. Signs are counted likewise. A percentage is null where the mean size is within the margin. Agreement between methods doesn't show that they're right.", "quantities": [{"quantity": "adsorption energy, in eV", "methods_and_checks": ["Plane-wave PAW DFT, with one adsorbate in a periodic slab's cell. A learned potential proposed the poses, r²SCAN+rVV10 relaxed the best, and the other functionals took its lowest structure, which they relaxed again on metals and left as it was elsewhere, so another form may be lower in them. Each value is for the lowest structure found in which the adsorbate stays whole, counted from the clean slab and the free adsorbate, and is negative for binding. A member that reacted in every start, or in effect in its lowest structure, is missing. Reactions weren't searched for and no barrier was calculated, so a member with no remark on a lower product may be only metastable too. Members can also differ in their cell, as each one's coverage shows, and unlike surfaces in their slab's thickness and in how fully they're ended."], "members": [{"member": "Si(100)-(2×1), with one Cl on each dimer atom", "note": "0.8 per nm²; no bond to the surface; its class is unchecked against measurements", "r²SCAN+rVV10": -0.43, "rev-vdW-DF2": -0.39, "RPBE-D3": -0.39, "HSE06-D3": -0.47, "ωB97M-V": -0.49}, {"member": "Si₀.₅Ge₀.₅(100)-(2×1), with one Cl on each dimer atom", "note": "0.8 per nm²; no bond to the surface; the search also met a lower product of a reaction, at -1.01 eV in r²SCAN+rVV10; its class is unchecked against measurements", "r²SCAN+rVV10": -0.43, "rev-vdW-DF2": -0.4, "RPBE-D3": -0.39, "HSE06-D3": -0.47, "ωB97M-V": -0.49}, {"member": "Ge(100)-(2×1), with one Cl on each dimer atom", "note": "0.8 per nm²; no bond to the surface; the search also met a lower product of a reaction, at -1.02 eV in r²SCAN+rVV10; its class is unchecked against measurements", "r²SCAN+rVV10": -0.43, "rev-vdW-DF2": -0.4, "RPBE-D3": -0.39, "HSE06-D3": -0.46, "ωB97M-V": -0.47}], "agreement": {"margin": 0.05, "all methods": {"on_each_member's_sign": {"agree": 3, "disagree": 0}, "on_each_pair's_order": {"agree": 0, "disagree": 0, "too_close_to_tell": 3}}, "rev-vdW-DF2 against r²SCAN+rVV10": {"on_each_member's_sign": {"agree": 3, "disagree": 0}, "on_each_pair's_order": {"agree": 0, "disagree": 0, "too_close_to_tell": 3}, "mean_difference": 0.0333, "mean_absolute_difference_as_percent_of_the_mean_size": 7.8, "mean_absolute_difference_in_changes_between_members_as_percent_of_their_mean_size": null}, "RPBE-D3 against r²SCAN+rVV10": {"on_each_member's_sign": {"agree": 3, "disagree": 0}, "on_each_pair's_order": {"agree": 0, "disagree": 0, "too_close_to_tell": 3}, "mean_difference": 0.04, "mean_absolute_difference_as_percent_of_the_mean_size": 9.3, "mean_absolute_difference_in_changes_between_members_as_percent_of_their_mean_size": null}, "HSE06-D3 against r²SCAN+rVV10": {"on_each_member's_sign": {"agree": 3, "disagree": 0}, "on_each_pair's_order": {"agree": 0, "disagree": 0, "too_close_to_tell": 3}, "mean_difference": -0.0367, "mean_absolute_difference_as_percent_of_the_mean_size": 8.5, "mean_absolute_difference_in_changes_between_members_as_percent_of_their_mean_size": null}, "ωB97M-V against r²SCAN+rVV10": {"on_each_member's_sign": {"agree": 3, "disagree": 0}, "on_each_pair's_order": {"agree": 0, "disagree": 0, "too_close_to_tell": 3}, "mean_difference": -0.0533, "mean_absolute_difference_as_percent_of_the_mean_size": 12.4, "mean_absolute_difference_in_changes_between_members_as_percent_of_their_mean_size": null}}}]}